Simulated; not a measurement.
{"material": "P2₁/c La₂Si₂O₇(011) on Pnma LaScO₃(100)", "family": "junctions of semiconductors and insulators", "design": {"substrate": "LaScO3", "film": "La2Si2O7", "fit": 1}, "method": "One abrupt interface between two stoichiometric slabs in vacuum, at 0 K, with the film strained to the substrate. Indices are on the axes of each space group's standard setting. Each crystal was relaxed beforehand in r²SCAN+rVV10 in VASP. The learned potential PET-MAD ranked its faces and endings, and with D3 chose the arrangement, and but for magnetic metals and some other magnets set the film's thinning and inner displacements and each slab's far face, which DFT holds as they are. r²SCAN+rVV10 in our DFT code (PAW, 480 eV, dipole correction) relaxed up to 6 Å on each side of the interface, and the same atoms of each slab alone, for up to three pairs of endings. The values are those of the pair with the highest work of separation less the cost of its two cuts, which is the potential's less what the bare slabs gain in DFT. Band edges are those of the unstrained bulk crystals in HSE06, plus any spin–orbit shift from r²SCAN in VASP, lined up by the atoms' potentials in each slab's middle, and followed to the interface along any field there.", "check_against_measurements": {"summary": "The valence offsets were compared with published measurements on 103 pairs, whatever face was measured, and the conduction offsets on 40, many of them derived from measured gaps. They were 0.91 and 0.93 eV off (root mean square). Half of the valence offsets were within 0.38 eV, but 19 missed by over 1 eV, and the worst by 3.9 eV. Sorted afterwards, those with a face that is said to be made neutral by a partly filled plane, or with a warning of a field, did no better than predicting no change, and those with a gap of over 6 eV were about 1.2 eV off. The work and the dipole are unchecked. About a fifth of the library was added after this comparison: most of its magnets, ordered alloys and semimetals, every crystal of over 24 atoms, and those with Pr, Nd or a noble gas.", "properties": {"valence offset": {"bar": "missed, with a mean error in a change of 0.92 eV, against a bar of 0.35 and 1.76 for predicting no change", "least_change_taken_as_resolved": "0.95 eV"}, "conduction offset": {"bar": "missed, with a mean error in a change of 0.70 eV, against a bar of 0.35 and 1.42 for predicting no change", "least_change_taken_as_resolved": "0.95 eV"}}}, "warnings": ["Only those faces of La₂Si₂O₇ that have small cells were tried, so it may have one of lower energy.", "Nothing tests how far the two crystals would react in time, or whether this interface could be grown. Other faces, endings or oxygen contents can give very different values."], "caution": "Some of these results are doubtful; see the notes after them.", "substrate": {"formula": "LaScO3", "space_group": "Pnma", "lattice_lengths_A": [5.786, 8.083, 5.672], "face": "(100)", "cells_in_the_ending": 1, "outer_planes_before_relaxing": "O₂, LaSc₂O at 1.1 Å, LaO at 1.4 Å, O₂ at 2.4 Å", "on_the_relaxed_bare_face": "each element's outermost atom lies at a depth of 0.0 Å for O, 0.7 Å for La and 0.9 Å for Sc", "hse06_gap_eV": 5.84, "r2scan_rvv10_gap_without_spin_orbit_coupling_eV": 4.51, "spin_orbit_coupling_included": true, "bare_ionisation_energy_eV": 6.97, "bare_electron_affinity_eV": 1.13}, "film": {"formula": "La2Si2O7", "space_group": "P2_1/c", "lattice_lengths_A": [5.424, 8.746, 14.177], "face": "(011)", "cells_in_the_ending": 1, "outer_planes_before_relaxing": "La, La at 0.4 Å, O₂ at 0.9 Å, O₃ at 1.4 Å (the cut goes through a plane of La₂O, and leaves it partly filled, with La)", "on_the_relaxed_bare_face": "each element's outermost atom lies at a depth of 0.0 Å for La, 0.1 Å for O and 1.1 Å for Si", "note": "The lattice lengths are the unstrained crystal's, and the bare levels the strained film's.", "hse06_gap_eV": 6.95, "r2scan_rvv10_gap_without_spin_orbit_coupling_eV": 5.57, "spin_orbit_coupling_included": true, "bare_ionisation_energy_eV": 7.04, "bare_electron_affinity_eV": 0.09}, "fit": "1 cell of La₂Si₂O₇(011) on 2 of LaScO₃(100), with [100] along [001], in 91.7 Å² and 272 atoms; the film is strained by +4.6% and +2.4% in the plane and −2.7% along its normal", "values": {"valence_offset_eV": -0.81, "conduction_offset_eV": 0.3, "work_of_separation_J_per_m2": 1.14, "shortest_distance_across_A": 2.25, "interface_dipole_eV": -0.74, "alignment": "straddling (type I), with the lower conduction edge in LaScO₃ and the higher valence edge in LaScO₃"}, "standard_errors": {}, "definitions": {"valence_offset_eV": "The film's valence edge less the substrate's.", "conduction_offset_eV": "The film's conduction edge less the substrate's.", "work_of_separation_J_per_m2": "The energy to part the interface into two relaxed slabs, with the film still strained.", "shortest_distance_across_A": "The shortest distance between an atom of the substrate and one of the film.", "interface_dipole_eV": "How far joining raises the film's levels against the substrate's, from where a common vacuum level puts them."}, "search": ["the learned potential PET-MAD, with D3's dispersion, relaxed 32 placings, and has a work of separation of 1.28 J/m² for this one", "LaScO₃ ends, before relaxing and in one cell of its face, in O₂, LaSc₂O at 1.1 Å, LaO at 1.4 Å, O₂ at 2.4 Å", "La₂Si₂O₇ ends, before relaxing and in one cell of its face, in La, La at 0.4 Å, O₂ at 0.9 Å, O₃ at 1.4 Å (the cut goes through a plane of La₂O, and leaves it partly filled, with La)"], "other_endings": [], "bonding": "shortest distance across 2.25 Å (O–Sc, the film's atom first); contacts within 1.17 times their covalent radii and 0.7 Å of both atoms' shortest: O–Sc 3.3 per nm² at 2.25–2.31 Å, La–O 7.6 per nm² at 2.27–3.10 Å, O–La 3.3 per nm² at 2.37–2.94 Å", "structure": {"cell_A": [[5.672, 0.0, 0.0], [0.0, 16.166, 0.0], [0.0, 0.0, 53.76]], "symbols": "O O La O Sc Sc O La O O O O La O Sc Sc O La O O O O La O Sc Sc O La O O O O La O Sc Sc O La O O O O La O Sc Sc O La O O O O La O Sc Sc O La O O O O La O Sc Sc O La O O O O La O Sc Sc O La O O O O La O Sc Sc O La O O O O La O Sc Sc O La O O O O La O Sc Sc O La O O O O La O Sc Sc O La O O O O La O Sc Sc O La O O O O La O Sc Sc O La O O La La O O O O O La O Si O O Si O Si Si O O O La O O O O La O O O Si Si O Si O O Si O La O O O O O La La La La O O O O O La O Si O O Si O Si Si O O O La O O O O La O O O Si Si O Si O O Si O La O O O O O La La La La O O O O O La O Si O O Si O Si Si O O O La O O O O La O O O Si Si O Si O O Si O La O O O O O La La", "substrate_atoms": 140, "positions_from_the_learned_potential_A": [[3.72, 3.93, 6.68], [3.72, 0.12, 6.68], [2.95, 6.07, 7.4], [0.51, 2.02, 7.32], [5.5, 0.1, 7.62], [5.5, 3.95, 7.62], [5.27, 6.06, 7.7], [2.81, 2.03, 7.71], [1.64, 4.44, 8.72], [1.64, 7.68, 8.72], [4.56, 3.64, 9.33], [4.56, 0.4, 9.34], [0.1, 6.06, 10.16], [2.28, 2.02, 10.23], [2.81, 0.01, 10.42], [2.81, 4.03, 10.43], [3.38, 6.06, 10.56], [5.62, 2.02, 10.74], [1.16, 4.47, 11.62], [1.16, 7.66, 11.62], [3.99, 3.61, 12.15], [3.99, 0.43, 12.15], [2.77, 6.06, 13.08], [0.56, 2.02, 13.15], [0.0, 0.0, 13.33], [0.0, 4.04, 13.33], [5.11, 6.06, 13.52], [2.9, 2.02, 13.59], [1.68, 4.47, 14.51], [1.68, 7.66, 14.51], [4.52, 3.61, 15.05], [4.52, 0.43, 15.05], [0.06, 6.06, 15.97], [2.27, 2.02, 16.04], [2.84, 0.0, 16.23], [2.84, 4.04, 16.23], [3.4, 6.06, 16.42], [5.61, 2.02, 16.48], [1.16, 4.47, 17.41], [1.16, 7.66, 17.41], [3.99, 3.61, 17.94], [3.99, 0.43, 17.94], [2.77, 6.06, 18.87], [0.56, 2.02, 18.93], [0.0, 0.0, 19.12], [0.0, 4.04, 19.12], [5.11, 6.06, 19.31], [2.9, 2.02, 19.37], [1.68, 4.47, 20.3], [1.68, 7.66, 20.3], [4.51, 3.55, 20.76], [4.5, 0.42, 20.82], [0.1, 6.05, 21.7], [2.34, 2.01, 21.95], [2.84, 16.09, 22.02], [2.87, 4.07, 21.92], [3.42, 6.08, 22.0], [5.61, 1.98, 22.26], [1.18, 4.41, 23.09], [1.14, 7.66, 23.09], [4.11, 3.74, 23.6], [4.1, 0.4, 23.68], [2.93, 6.08, 24.41], [0.39, 2.1, 24.91], [0.05, 16.1, 25.03], [0.1, 4.19, 24.87], [5.15, 6.11, 25.1], [2.81, 2.05, 24.63], [1.92, 4.49, 25.71], [1.87, 7.61, 25.81], [3.72, 12.01, 6.68], [3.72, 8.2, 6.68], [2.95, 14.15, 7.4], [0.51, 10.11, 7.32], [5.5, 8.18, 7.62], [5.5, 12.03, 7.62], [5.27, 14.15, 7.7], [2.81, 10.11, 7.71], [1.64, 12.53, 8.72], [1.64, 15.76, 8.72], [4.56, 11.72, 9.33], [4.56, 8.48, 9.34], [0.1, 14.15, 10.16], [2.28, 10.1, 10.23], [2.81, 8.09, 10.42], [2.81, 12.12, 10.43], [3.38, 14.15, 10.56], [5.62, 10.1, 10.74], [1.16, 12.55, 11.62], [1.16, 15.74, 11.62], [3.99, 11.7, 12.15], [3.99, 8.51, 12.15], [2.77, 14.14, 13.08], [0.56, 10.1, 13.15], [0.0, 8.08, 13.33], [0.0, 12.12, 13.33], [5.11, 14.14, 13.52], [2.9, 10.1, 13.59], [1.68, 12.55, 14.51], [1.68, 15.74, 14.51], [4.52, 11.7, 15.05], [4.52, 8.51, 15.05], [0.06, 14.14, 15.97], [2.27, 10.1, 16.04], [2.84, 8.08, 16.23], [2.84, 12.12, 16.23], [3.4, 14.14, 16.42], [5.61, 10.1, 16.48], [1.16, 12.55, 17.41], [1.16, 15.74, 17.41], [3.99, 11.7, 17.94], [3.99, 8.51, 17.94], [2.77, 14.14, 18.87], [0.56, 10.1, 18.93], [0.0, 8.08, 19.12], [0.0, 12.12, 19.12], [5.11, 14.14, 19.31], [2.9, 10.1, 19.37], [1.68, 12.55, 20.3], [1.68, 15.74, 20.3], [4.5, 11.74, 20.86], [4.51, 8.55, 20.8], [0.02, 14.14, 21.83], [2.27, 10.11, 21.82], [2.86, 8.13, 21.96], [2.8, 12.13, 22.08], [3.35, 14.12, 22.32], [5.59, 10.15, 22.29], [1.03, 12.47, 23.17], [1.13, 15.85, 23.21], [3.92, 11.65, 23.82], [3.99, 8.44, 23.74], [2.77, 14.17, 24.93], [0.46, 10.03, 24.69], [0.15, 7.98, 24.78], [5.62, 12.13, 24.96], [5.11, 14.15, 25.02], [2.76, 10.01, 25.23], [1.74, 12.19, 25.94], [1.89, 0.0, 25.84], [4.3, 9.87, 47.08], [4.56, 16.16, 46.86], [2.73, 8.21, 46.97], [5.67, 7.97, 46.62], [1.17, 0.23, 46.76], [4.12, 2.06, 46.47], [0.36, 11.11, 46.52], [4.08, 6.04, 46.04], [2.97, 14.63, 45.86], [1.47, 8.03, 45.91], [2.99, 11.29, 45.8], [0.14, 14.35, 45.71], [1.5, 15.27, 45.64], [5.5, 4.13, 45.41], [1.46, 10.94, 45.32], [4.25, 3.1, 45.24], [1.89, 6.68, 45.13], [2.97, 4.11, 45.1], [1.47, 9.34, 44.92], [4.34, 13.0, 44.45], [1.49, 15.89, 44.11], [0.92, 11.8, 44.07], [4.86, 6.39, 44.03], [4.39, 2.16, 43.91], [1.34, 4.99, 43.55], [4.15, 8.66, 42.96], [2.8, 13.93, 42.8], [3.76, 11.33, 42.83], [1.57, 15.01, 42.74], [4.38, 7.07, 42.65], [0.17, 14.2, 42.45], [4.35, 2.56, 42.34], [5.61, 3.6, 42.02], [3.02, 6.4, 42.05], [4.1, 9.97, 42.04], [2.97, 3.31, 41.92], [1.48, 11.93, 41.81], [5.63, 6.78, 41.64], [1.99, 15.96, 41.5], [4.68, 1.27, 41.42], [5.48, 10.15, 41.17], [2.86, 9.88, 40.93], [4.22, 15.1, 40.75], [1.35, 1.87, 40.63], [4.3, 4.99, 40.26], [1.44, 7.93, 40.14], [2.8, 13.15, 39.96], [0.17, 12.88, 39.71], [0.97, 5.59, 39.47], [3.66, 7.07, 39.39], [0.03, 0.08, 39.24], [4.18, 11.1, 39.08], [2.69, 3.55, 38.97], [1.56, 13.06, 38.85], [2.64, 0.46, 38.84], [0.05, 3.26, 38.87], [1.3, 4.3, 38.55], [5.51, 8.82, 38.46], [1.27, 15.98, 38.21], [4.12, 8.01, 38.16], [1.95, 11.75, 37.99], [2.87, 9.07, 38.0], [1.5, 14.39, 37.93], [4.24, 1.75, 37.46], [1.31, 4.72, 36.98], [0.77, 0.58, 36.88], [4.86, 11.25, 36.92], [4.31, 7.11, 36.82], [1.38, 10.08, 36.34], [4.13, 13.6, 35.88], [2.76, 2.77, 35.8], [3.68, 0.09, 35.81], [1.51, 3.81, 35.65], [4.36, 12.02, 35.59], [0.12, 3.0, 35.34], [4.33, 7.52, 35.26], [5.58, 8.57, 34.94], [2.99, 11.36, 34.97], [4.07, 14.94, 34.95], [2.94, 8.28, 34.83], [1.45, 0.72, 34.73], [5.6, 11.75, 34.56], [1.96, 4.76, 34.42], [4.65, 6.24, 34.33], [5.45, 15.11, 34.09], [2.83, 14.84, 33.85], [4.19, 3.9, 33.67], [1.32, 6.84, 33.54], [4.27, 9.96, 33.18], [1.41, 12.9, 33.06], [2.77, 1.94, 32.87], [0.14, 1.68, 32.63], [0.94, 10.55, 32.38], [3.63, 12.04, 32.3], [5.67, 5.05, 32.16], [4.15, 16.06, 32.0], [2.66, 8.52, 31.89], [1.52, 1.85, 31.81], [2.52, 5.46, 31.62], [0.03, 8.22, 31.75], [1.27, 9.26, 31.47], [5.51, 13.66, 31.3], [1.17, 4.73, 31.05], [4.07, 12.94, 31.02], [1.86, 0.41, 31.18], [2.87, 14.03, 30.98], [1.48, 3.12, 30.82], [4.23, 6.68, 30.27], [1.3, 9.76, 29.91], [0.52, 5.31, 29.7], [4.88, 0.01, 29.79], [4.07, 12.15, 29.55], [1.39, 15.12, 29.42], [4.7, 2.41, 28.9], [2.62, 7.62, 28.91], [3.32, 4.8, 28.6], [1.45, 8.69, 28.62], [4.24, 0.82, 28.54], [0.08, 7.88, 28.41], [4.32, 12.94, 28.05], [0.03, 13.71, 28.23], [2.64, 0.7, 28.56], [4.11, 3.62, 27.89], [2.97, 13.77, 27.83], [1.35, 5.91, 27.56], [5.07, 0.41, 27.2], [1.88, 9.74, 27.47], [4.6, 11.77, 26.95], [5.42, 4.09, 27.07], [3.31, 2.67, 26.86], [1.48, 11.83, 28.17], [1.12, 2.07, 27.4]], "relaxed_positions_A": [[3.72, 3.93, 6.68], [3.72, 0.12, 6.68], [2.95, 6.07, 7.4], [0.51, 2.02, 7.32], [5.5, 0.1, 7.62], [5.5, 3.95, 7.62], [5.27, 6.06, 7.7], [2.81, 2.03, 7.71], [1.64, 4.44, 8.72], [1.64, 7.68, 8.72], [4.56, 3.64, 9.33], [4.56, 0.4, 9.34], [0.1, 6.06, 10.16], [2.28, 2.02, 10.23], [2.81, 0.01, 10.42], [2.81, 4.03, 10.43], [3.38, 6.06, 10.56], [5.62, 2.02, 10.74], [1.16, 4.47, 11.62], [1.16, 7.66, 11.62], [3.99, 3.61, 12.15], [3.99, 0.43, 12.15], [2.77, 6.06, 13.08], [0.56, 2.02, 13.15], [0.0, 0.0, 13.33], [0.0, 4.04, 13.33], [5.11, 6.06, 13.52], [2.9, 2.02, 13.59], [1.68, 4.47, 14.51], [1.68, 7.66, 14.51], [4.52, 3.61, 15.05], [4.52, 0.43, 15.05], [0.06, 6.06, 15.97], [2.27, 2.02, 16.04], [2.84, 0.0, 16.23], [2.84, 4.04, 16.23], [3.4, 6.06, 16.42], [5.61, 2.02, 16.48], [1.16, 4.47, 17.41], [1.16, 7.66, 17.41], [3.99, 3.61, 17.94], [3.99, 0.43, 17.94], [2.77, 6.06, 18.87], [0.56, 2.02, 18.93], [0.0, 0.0, 19.12], [0.0, 4.04, 19.12], [5.11, 6.06, 19.31], [2.9, 2.02, 19.37], [1.68, 4.47, 20.3], [1.68, 7.66, 20.3], [4.52, 3.56, 20.77], [4.5, 0.41, 20.83], [0.09, 6.05, 21.7], [2.35, 2.02, 21.96], [2.84, 16.08, 22.02], [2.88, 4.07, 21.92], [3.4, 6.08, 21.99], [5.62, 1.98, 22.27], [1.19, 4.4, 23.1], [1.14, 7.66, 23.09], [4.12, 3.77, 23.61], [4.1, 0.4, 23.69], [2.93, 6.09, 24.41], [0.36, 2.1, 24.91], [0.05, 16.1, 25.04], [0.11, 4.19, 24.88], [5.15, 6.11, 25.11], [2.82, 2.06, 24.63], [1.92, 4.49, 25.72], [1.87, 7.61, 25.81], [3.72, 12.01, 6.68], [3.72, 8.2, 6.68], [2.95, 14.15, 7.4], [0.51, 10.11, 7.32], [5.5, 8.18, 7.62], [5.5, 12.03, 7.62], [5.27, 14.15, 7.7], [2.81, 10.11, 7.71], [1.64, 12.53, 8.72], [1.64, 15.76, 8.72], [4.56, 11.72, 9.33], [4.56, 8.48, 9.34], [0.1, 14.15, 10.16], [2.28, 10.1, 10.23], [2.81, 8.09, 10.42], [2.81, 12.12, 10.43], [3.38, 14.15, 10.56], [5.62, 10.1, 10.74], [1.16, 12.55, 11.62], [1.16, 15.74, 11.62], [3.99, 11.7, 12.15], [3.99, 8.51, 12.15], [2.77, 14.14, 13.08], [0.56, 10.1, 13.15], [0.0, 8.08, 13.33], [0.0, 12.12, 13.33], [5.11, 14.14, 13.52], [2.9, 10.1, 13.59], [1.68, 12.55, 14.51], [1.68, 15.74, 14.51], [4.52, 11.7, 15.05], [4.52, 8.51, 15.05], [0.06, 14.14, 15.97], [2.27, 10.1, 16.04], [2.84, 8.08, 16.23], [2.84, 12.12, 16.23], [3.4, 14.14, 16.42], [5.61, 10.1, 16.48], [1.16, 12.55, 17.41], [1.16, 15.74, 17.41], [3.99, 11.7, 17.94], [3.99, 8.51, 17.94], [2.77, 14.14, 18.87], [0.56, 10.1, 18.93], [0.0, 8.08, 19.12], [0.0, 12.12, 19.12], [5.11, 14.14, 19.31], [2.9, 10.1, 19.37], [1.68, 12.55, 20.3], [1.68, 15.74, 20.3], [4.49, 11.75, 20.87], [4.51, 8.55, 20.8], [0.02, 14.14, 21.83], [2.28, 10.11, 21.84], [2.86, 8.13, 21.96], [2.8, 12.13, 22.09], [3.34, 14.13, 22.31], [5.59, 10.15, 22.3], [1.04, 12.47, 23.19], [1.13, 15.86, 23.21], [3.93, 11.65, 23.82], [4.0, 8.43, 23.74], [2.76, 14.17, 24.94], [0.45, 10.03, 24.71], [0.16, 7.98, 24.79], [5.62, 12.13, 24.97], [5.12, 14.14, 25.03], [2.77, 10.01, 25.24], [1.74, 12.18, 25.94], [1.9, 0.02, 25.83], [4.3, 9.87, 47.1], [4.55, 16.16, 46.88], [2.72, 8.21, 46.99], [5.66, 7.97, 46.64], [1.16, 0.23, 46.78], [4.12, 2.06, 46.49], [0.36, 11.11, 46.54], [4.07, 6.04, 46.06], [2.97, 14.62, 45.88], [1.47, 8.03, 45.93], [2.99, 11.28, 45.82], [0.13, 14.35, 45.73], [1.49, 15.27, 45.66], [5.5, 4.13, 45.43], [1.45, 10.94, 45.34], [4.25, 3.1, 45.26], [1.89, 6.68, 45.15], [2.97, 4.11, 45.12], [1.46, 9.33, 44.94], [4.34, 13.0, 44.47], [1.48, 15.89, 44.13], [0.92, 11.8, 44.09], [4.85, 6.38, 44.05], [4.38, 2.15, 43.93], [1.34, 4.98, 43.57], [4.14, 8.65, 42.98], [2.8, 13.93, 42.82], [3.75, 11.33, 42.85], [1.57, 15.01, 42.76], [4.37, 7.07, 42.67], [0.17, 14.2, 42.47], [4.35, 2.56, 42.36], [5.6, 3.6, 42.04], [3.02, 6.39, 42.07], [4.1, 9.97, 42.06], [2.96, 3.31, 41.94], [1.47, 11.92, 41.83], [5.62, 6.78, 41.66], [1.99, 15.96, 41.52], [4.68, 1.27, 41.44], [5.48, 10.15, 41.19], [2.85, 9.88, 40.95], [4.21, 15.1, 40.77], [1.35, 1.87, 40.65], [4.3, 4.99, 40.28], [1.44, 7.93, 40.16], [2.79, 13.14, 39.98], [0.17, 12.88, 39.73], [0.96, 5.59, 39.49], [3.66, 7.07, 39.41], [0.03, 0.08, 39.26], [4.18, 11.1, 39.1], [2.68, 3.55, 38.99], [1.55, 13.05, 38.87], [2.63, 0.46, 38.86], [0.05, 3.25, 38.89], [1.29, 4.3, 38.57], [5.5, 8.82, 38.48], [1.26, 15.98, 38.23], [4.11, 8.01, 38.18], [1.94, 11.74, 38.01], [2.87, 9.06, 38.02], [1.49, 14.39, 37.95], [4.24, 1.75, 37.48], [1.31, 4.72, 37.0], [0.76, 0.57, 36.9], [4.86, 11.25, 36.94], [4.3, 7.1, 36.84], [1.38, 10.08, 36.36], [4.13, 13.6, 35.9], [2.76, 2.77, 35.82], [3.68, 0.08, 35.83], [1.51, 3.81, 35.67], [4.36, 12.01, 35.61], [0.12, 3.0, 35.36], [4.32, 7.52, 35.28], [5.57, 8.56, 34.96], [2.99, 11.36, 34.99], [4.07, 14.93, 34.97], [2.93, 8.28, 34.85], [1.44, 0.72, 34.75], [5.59, 11.74, 34.58], [1.96, 4.76, 34.44], [4.65, 6.24, 34.35], [5.45, 15.11, 34.11], [2.82, 14.84, 33.87], [4.18, 3.9, 33.69], [1.32, 6.83, 33.56], [4.27, 9.95, 33.2], [1.41, 12.89, 33.08], [2.76, 1.94, 32.89], [0.14, 1.67, 32.65], [0.93, 10.55, 32.4], [3.63, 12.03, 32.32], [5.67, 5.05, 32.18], [4.14, 16.06, 32.02], [2.65, 8.51, 31.91], [1.52, 1.84, 31.83], [2.52, 5.46, 31.65], [0.03, 8.21, 31.78], [1.27, 9.26, 31.49], [5.51, 13.66, 31.32], [1.17, 4.73, 31.07], [4.07, 12.93, 31.04], [1.87, 0.41, 31.18], [2.86, 14.03, 31.0], [1.48, 3.12, 30.83], [4.23, 6.68, 30.29], [1.29, 9.76, 29.92], [0.52, 5.32, 29.72], [4.86, -0.01, 29.81], [4.05, 12.14, 29.57], [1.4, 15.11, 29.43], [4.71, 2.4, 28.92], [2.61, 7.62, 28.93], [3.32, 4.8, 28.63], [1.44, 8.69, 28.64], [4.24, 0.82, 28.55], [0.07, 7.87, 28.42], [4.32, 12.92, 28.06], [0.04, 13.68, 28.24], [2.64, 0.7, 28.56], [4.12, 3.62, 27.91], [2.98, 13.78, 27.85], [1.36, 5.91, 27.57], [5.08, 0.41, 27.22], [1.88, 9.73, 27.48], [4.56, 11.76, 26.95], [5.43, 4.1, 27.09], [3.31, 2.67, 26.87], [1.51, 11.81, 28.17], [1.12, 2.08, 27.4]], "largest_force_eV_per_A": 0.022}, "notes_on_the_results": {"warnings": ["In the slab of La₂Si₂O₇, the elements' potentials have shifted from the bulk's by amounts that differ by 0.29 eV, and their mean places its edges.", "La₂Si₂O₇'s bare levels, and so the dipole, are those of its partly filled plane, and may be far from a real surface's. So may the line-up, where the crystals hardly bond.", "The joined cell has rearranged, moving an atom of La in La₂Si₂O₇ by 1.7 Å, and another search could end elsewhere.", "Alone, the slab of La₂Si₂O₇ has rearranged, moving an atom of La by 2.4 Å. Its bare levels are that slab's, and the work is measured against it."]}, "run_times": ["structure search with the learned potential PET-MAD and D3 (272 atoms): 727 s on 16 vCPUs (AMD EPYC).", "r²SCAN+rVV10 potentials and edges of a bulk crystal in our DFT code, 2 runs (20 to 44 atoms): 11 s each on 16 vCPUs (AMD EPYC).", "HSE06 band edges of a bulk crystal in our DFT code, 2 runs (20 to 44 atoms): 10 to 19 s each on 60 vCPUs (AMD EPYC).", "r²SCAN+rVV10 relaxation of a slab in our DFT code, 3 runs (132 to 272 atoms): 361 to 1,698 s each on 16 vCPUs (Intel Xeon).", "r²SCAN+rVV10 single point of a slab in our DFT code, 3 runs (132 to 272 atoms): 114 to 1,089 s each on 16 vCPUs (Intel Xeon)."]}